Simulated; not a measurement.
{"property": "local vibrational modes of a defect", "host": "silicon", "formula": "Si", "defect": "Al on a site of Si paired with an interstitial Ni", "symbol": "Al_Si–Ni_i", "charge": "-1", "space_group_of_the_host": "Fd-3m", "series": ["Local modes of Al on a site of Si paired with another defect, in silicon", "Local modes of Al_Si–Ni_i in silicon, by charge", "Local modes of Al_Si–Ni_i(-1) across hosts"], "method": "Every value is calculated by DFT, and not measured, in the plane-wave PAW program VASP 6.6.1, and is in the meta-GGA r²SCAN unless it's under another method's name. The cell has 216 sites, on the lattice of r²SCAN in our DFT code, with one mean-value k-point, a cutoff of 500 eV and the PAW files Al, Ni_pv and Si. Its charge has a uniform background, and its forces no correction for that. Each run began with a rough one in PBEsol, from neutral atoms, whose mismatch in charge can set off a BRMIX warning there. The form and spin that it starts from were the lowest at this charge in HSE06, in a search of many sites, shapes and spins in our DFT code, on an earlier build, in which this charge is stable for some Fermi levels. That leaves out states whose carrier spreads into the host's bands. Such a search misses a lower form in about 4% of cases. r²SCAN relaxed that start, and moved the light atom (Al#1) by ±0.02 Å along three axes. The other force constants began as the perfect supercell's in r²SCAN, with guessed springs for new bonds. Those that a local mode needs were then calculated, by further moves along it, until at least 95% of it lay along calculated moves. That analysis is by our own code. To compare methods, r²SCAN, the screened hybrid HSE06 and the GGAs PBEsol and RPBE were each set to relax the defect in a cell of 64 sites with one k-point, and to move one light atom there along its stiffest axis. All keep that one lattice. Each method's own would change its values. There is no dispersion term, spin–orbit coupling, temperature or zero-point expansion of the lattice.", "lab_check": "For modes of heavier atoms, r²SCAN passed a check against 45 measured lines in semiconductors, with none in an oxide. It found no mode for one. Its harmonic values of the rest were 2.0% off on average and 9% at worst, and its changes between defects in one host were 8% off, with the right sign in 269 of the 270 that were over 3%. HSE06 was about 2% off, and PBEsol and RPBE 3 to 4% too low. Over both H and heavier atoms, 45 isotope shifts were 4.6% off. Most of the measured lines were read in abstracts, reviews and tables, and no mode in a gap of the host's bands was among them.", "known_error": "In four defects in silicon, a 2×2×2 k-mesh changed the local modes in this cell by at most 1.3%. But it changed the two of H beside Pt by 6% and 25%, and H beside Ag didn't converge on it, so a defect with a deep level and a soft bond can be much further off. Harder PAW files at 950 eV changed 115 defects' modes by 0.5% on average and 7% at most. Moving every atom changed three defects' by at most 0.2%. A mode near a band's edge can count as local in one cell and not in another, and one can be missed if it's weakly localised, above all in a gap, or if it lies mostly on a displaced neighbour. Under 1,000 cm⁻¹ HSE06's values, which come from its forces, are now and then rough. ", "definitions": "A local mode here lies outside the perfect crystal's phonon bands (over 1% above their top, or in a gap and 2.5% clear of them), and has at least 30% of its kinetic energy on the light atoms and their neighbours. The defect's other atoms may have modes of their own, which are given apart, and only where they were calculated and lie over 2% above the bands. The point group is that of the atoms within about 3 Å of the defect, to 0.05 Å. Modes that it makes degenerate are given as one, at their mean, since the cell's shape and its k-points can split them, and can lower the point group too. Wavenumbers are harmonic unless they're called anharmonic, and are for each element's commonest isotope. Whether a mode shows in infrared absorption or Raman scattering isn't calculated. A light atom's force constants and own wavenumbers are with every other atom held, along its three principal axes, and aren't lines of a spectrum. Its quartiles are those of the wavenumbers among which its kinetic energy along that axis is shared once all atoms move. Inside the host's bands these are rough, since they rest mostly on the perfect crystal's force constants, and are no sharp lines. A small v is a vacancy.", "structure_in_r²SCAN": {"shape": "One Al lies on a 4-fold site of Si, with 1 Ni at 2.38 Å and 4 Si at 2.38 to 2.48 Å. One Ni lies between the sites, with 5 Si at 2.28 to 2.37 Å and 1 Al at 2.38 Å. Those two atoms are 2.38 Å apart.", "point_group": "Cs", "atoms_Å": {"Al#1": "0.000 0.000 0.000", "Si#2": "-1.406 1.394 -1.319", "Ni#3": "0.896 -0.906 2.014", "Si#4": "1.433 -1.443 -1.308", "Si#5": "1.420 1.353 1.508", "Si#6": "-1.357 -1.430 1.507"}, "largest_force_left_eV/Å": 0.006}, "electrons_in_r²SCAN": {"net_spin_μB": 0, "least_gap_within_one_spin_at_the_k_point_eV": 0.76, "energies_of_other_net_spins_above_it_unrelaxed_with_64_sites_and_one_k_point_eV": {"2 μB": 0.85}}, "top_of_the_host's_phonon_bands_in_r²SCAN": "519 cm⁻¹, from the force constants of a perfect cell of 216 sites.", "local_modes": "In r²SCAN none was found about Al#1, whose motion is shared among the host's own modes, or only weakly localised.", "light_atoms_in_r²SCAN": [{"atom": "Al#1", "neighbours_Å": {"Si#2": 2.379, "Ni#3": 2.384, "Si#4": 2.418, "Si#5": 2.474, "Si#6": 2.482}, "principal_axes": [{"axis": "-0.53 0.51 -0.67", "force_constant_eV/Å²": 16.6, "own_wavenumber_cm⁻¹": 409, "quartiles_cm⁻¹": [240, 470, 500]}, {"axis": "-0.45 0.50 0.74", "force_constant_eV/Å²": 10.5, "own_wavenumber_cm⁻¹": 325, "quartiles_cm⁻¹": [150, 320, 430]}, {"axis": "0.72 0.70 -0.03", "force_constant_eV/Å²": 7.4, "own_wavenumber_cm⁻¹": 273, "quartiles_cm⁻¹": [160, 240, 330]}]}], "own_wavenumber_of_Al#1_along_its_stiffest_axis": {"by_method_with_64_sites_and_one_k_point_cm⁻¹": {"r²SCAN": 414, "HSE06": 410, "PBEsol": 407, "RPBE": 417}, "methods'_range_as_%_of_their_mean": 2.3}, "bonds_by_method_with_64_sites_and_one_k_point_Å": {"mean from Al#1 to Si#2 and Si#4": {"r²SCAN": 2.391, "HSE06": 2.393, "PBEsol": 2.392, "RPBE": 2.389}}, "host_crystal": {"primitive_cell_Å": ["0.0000 2.7221 -2.7221", "-2.7221 -2.7221 0.0000", "0.0000 2.7221 2.7221"], "supercell_matrices": {"216 sites": [[-3, -6, -3], [-3, 0, 3], [-3, 0, -3]], "64 sites": [[-2, -4, -2], [-2, 0, 2], [-2, 0, -2]]}}, "run_times": ["r²SCAN relaxation, force constants and local modes, in VASP, in the main cell (217 atoms): 18,176 s on 32 vCPUs (Intel Xeon).", "r²SCAN relaxation and displacements, in VASP, in the small cell (65 atoms): 416 s on 16 vCPUs (Intel Xeon).", "HSE06 relaxation and displacements, in VASP, in the small cell (65 atoms): 549 s on 16 vCPUs (Intel Xeon).", "PBEsol relaxation and displacements, in VASP, in the small cell (65 atoms): 187 s on 16 vCPUs (AMD EPYC).", "RPBE relaxation and displacements, in VASP, in the small cell (65 atoms): 147 s on 16 vCPUs (AMD EPYC).", "r²SCAN single point at another spin, in VASP, in the small cell (65 atoms): 166 s on 16 vCPUs (AMD EPYC)."]}